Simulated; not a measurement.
{"series": "Adsorption of HfCl4 on H-ended Si, beyond DFT", "what_changes": "the face", "about": "These values are gathered from the members' own records, and the series may have further members that aren't given here. A pair of members is compared in the methods that have both. The methods disagree on it if two put it in opposite orders, each by more than any stated margin, and it's otherwise too close to tell if one is within that margin. Signs are counted likewise. A percentage is null where the mean size is within the margin. Agreement between methods doesn't show that they're right.", "quantities": [{"quantity": "adsorption energy, in eV", "methods_and_checks": ["Plane-wave PAW DFT, with one adsorbate in a periodic slab's cell. A learned potential proposed the poses, r²SCAN+rVV10 relaxed the best, and the other functionals took its lowest structure, which they relaxed again on metals and left as it was elsewhere, so another form may be lower in them. Each value is for the lowest structure found in which the adsorbate stays whole, counted from the clean slab and the free adsorbate, and is negative for binding. A member that reacted in every start, or in effect in its lowest structure, is missing. Reactions weren't searched for and no barrier was calculated, so a member with no remark on a lower product may be only metastable too. Members can also differ in their cell, as each one's coverage shows, and unlike surfaces in their slab's thickness and in how fully they're ended. The methods beyond DFT are single points on r²SCAN+rVV10's structures. The RPA takes the whole slab and PBEsol's orbitals, and rSE adds renormalised single excitations. A CCSD(T)-corrected value is RPA+rSE's on the slab, or failing that r²SCAN+rVV10's, plus CCSD(T)'s difference from it on a capped cluster."], "members": [{"member": "Si(100)-(2×1), with one H on each dimer atom", "note": "0.8 per nm²; Hf bonded to the surface's H at 2.32 Å; in r²SCAN+rVV10 its class is unchecked against measurements; in CCSD(T) its class is unchecked against measurements", "CCSD(T)-corrected": -0.51, "RPA+rSE": -0.54, "RPA": -0.39, "r²SCAN+rVV10": -0.46, "rev-vdW-DF2": -0.43, "RPBE-D3": -0.43, "HSE06-D3": -0.69, "ωB97M-V": -0.58}, {"member": "Si(110), with one H on each top Si atom", "note": "0.8 per nm²; no bond to the surface; in r²SCAN+rVV10 its class is unchecked against measurements; in CCSD(T) its class is unchecked against measurements", "CCSD(T)-corrected": -0.39, "RPA+rSE": -0.38, "RPA": -0.31, "r²SCAN+rVV10": -0.37, "rev-vdW-DF2": -0.35, "RPBE-D3": -0.39, "HSE06-D3": -0.53, "ωB97M-V": -0.46}, {"member": "Si(111), with one H on each top Si atom", "note": "0.9 per nm²; Hf partly bonded to the surface's H at 2.59 Å; in r²SCAN+rVV10 its class is unchecked against measurements; in CCSD(T) its class is unchecked against measurements", "CCSD(T)-corrected": -0.39, "RPA+rSE": -0.4, "RPA": -0.3, "r²SCAN+rVV10": -0.35, "rev-vdW-DF2": -0.35, "RPBE-D3": -0.38, "HSE06-D3": -0.57, "ωB97M-V": -0.44}], "agreement": {"margin": 0.05, "all methods": {"on_each_member's_sign": {"agree": 3, "disagree": 0}, "on_each_pair's_order": {"agree": 0, "disagree": 0, "too_close_to_tell": 3}}, "RPA+rSE against CCSD(T)-corrected": {"on_each_member's_sign": {"agree": 3, "disagree": 0}, "on_each_pair's_order": {"agree": 2, "disagree": 0, "too_close_to_tell": 1}, "mean_difference": -0.01, "mean_absolute_difference_as_percent_of_the_mean_size": 3.9, "mean_absolute_difference_in_changes_between_members_as_percent_of_their_mean_size": 33.3}, "RPA against CCSD(T)-corrected": {"on_each_member's_sign": {"agree": 3, "disagree": 0}, "on_each_pair's_order": {"agree": 2, "disagree": 0, "too_close_to_tell": 1}, "mean_difference": 0.0967, "mean_absolute_difference_as_percent_of_the_mean_size": 22.5, "mean_absolute_difference_in_changes_between_members_as_percent_of_their_mean_size": 33.3}, "r²SCAN+rVV10 against CCSD(T)-corrected": {"on_each_member's_sign": {"agree": 3, "disagree": 0}, "on_each_pair's_order": {"agree": 2, "disagree": 0, "too_close_to_tell": 1}, "mean_difference": 0.0367, "mean_absolute_difference_as_percent_of_the_mean_size": 8.5, "mean_absolute_difference_in_changes_between_members_as_percent_of_their_mean_size": 25.0}, "rev-vdW-DF2 against CCSD(T)-corrected": {"on_each_member's_sign": {"agree": 3, "disagree": 0}, "on_each_pair's_order": {"agree": 2, "disagree": 0, "too_close_to_tell": 1}, "mean_difference": 0.0533, "mean_absolute_difference_as_percent_of_the_mean_size": 12.4, "mean_absolute_difference_in_changes_between_members_as_percent_of_their_mean_size": 33.3}, "RPBE-D3 against CCSD(T)-corrected": {"on_each_member's_sign": {"agree": 3, "disagree": 0}, "on_each_pair's_order": {"agree": 0, "disagree": 0, "too_close_to_tell": 3}, "mean_difference": 0.03, "mean_absolute_difference_as_percent_of_the_mean_size": 7.0, "mean_absolute_difference_in_changes_between_members_as_percent_of_their_mean_size": 66.7}, "HSE06-D3 against CCSD(T)-corrected": {"on_each_member's_sign": {"agree": 3, "disagree": 0}, "on_each_pair's_order": {"agree": 2, "disagree": 0, "too_close_to_tell": 1}, "mean_difference": -0.167, "mean_absolute_difference_as_percent_of_the_mean_size": 38.8, "mean_absolute_difference_in_changes_between_members_as_percent_of_their_mean_size": 33.3}, "ωB97M-V against CCSD(T)-corrected": {"on_each_member's_sign": {"agree": 3, "disagree": 0}, "on_each_pair's_order": {"agree": 2, "disagree": 0, "too_close_to_tell": 1}, "mean_difference": -0.0633, "mean_absolute_difference_as_percent_of_the_mean_size": 14.7, "mean_absolute_difference_in_changes_between_members_as_percent_of_their_mean_size": 16.7}}}]}